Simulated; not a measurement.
{"material": "P6₃/mmc AuSn(10-10) on P2₁/c Pb₂O₃(10-1)", "family": "metals on semiconductors and insulators", "design": {"substrate": "Pb2O3", "film": "AuSn", "fit": 1}, "method": "One abrupt interface between two stoichiometric slabs in vacuum, at 0 K, with the film strained to the substrate. Indices are on the axes of each space group's standard setting. Each crystal was relaxed beforehand in r²SCAN+rVV10 in VASP. The learned potential PET-MAD ranked its faces and endings, and with D3 chose the arrangement, and but for magnetic metals and some other magnets set the film's thinning and inner displacements and each slab's far face, which DFT holds as they are. r²SCAN+rVV10 in our DFT code (PAW, 480 eV, dipole correction) relaxed up to 6 Å on each side of the interface, and the same atoms of each slab alone, for up to three pairs of endings. The values are those of the pair with the highest work of separation less the cost of its two cuts, which is the potential's less what the bare slabs gain in DFT. Band edges are those of the unstrained bulk crystals in HSE06, plus any spin–orbit shift from r²SCAN in VASP, lined up by the atoms' potentials in each slab's middle, and followed to the interface along any field there.", "check_against_measurements": {"summary": "The barriers were compared with published measurements on 249 pairs, whatever face was measured and with a pair's two barriers related by its measured gap, and were 0.45 eV off for electrons and 0.53 for holes (root mean square), with the largest misses on wide gaps. Their differences between two substrates under one metal beat predicting none, though for electrons only narrowly without the gaps of over 5 eV, but those between two metals on one substrate didn't: they were 0.44 eV off against 0.38, though 70% of those measured at 0.2 eV or more had the right sign. The works were compared with those of 62 pairs, mostly from liquid drops on ceramics or glass and then raised by 28% (the median by which the solid metals' calculated surface energies exceed their liquids' measured surface tensions), and were 0.76 J/m² too high on average, most of all on nitrides, SiC and diamond, and their differences were worse than predicting none (1.04 against 0.54 J/m²). The dipole is unchecked. Where two metals' barriers were calculated to differ by 0.65 eV or more, the measured difference was typically a third of that, so a ranking of metals is the calculation's, and may not hold in real contacts. The 25 electron barriers that were calculated at 0.6 eV or less, with 1.5 eV or more for holes, were 0.5 eV too low on average. About a fifth of the library was added after this comparison: most of its magnets, ordered alloys and semimetals, every crystal of over 24 atoms, and those with Pr, Nd or a noble gas. Eleven electron barriers with those metals, seven of them Cr's, were then 0.77 eV off, or 0.43 without Cr on BN, which was 2.2 eV too low. Three more were stopped unfinished.", "properties": {"electron barrier": {"bar": "missed, with an error in a change of substrate of 0.63 eV, against a bar of 0.40 and 1.31 for predicting no change", "least_change_taken_as_resolved": "0.65 eV"}, "hole barrier": {"bar": "missed, with an error in a change of substrate of 0.80 eV, against a bar of 0.40 and 1.71 for predicting no change", "least_change_taken_as_resolved": "0.8 eV"}}, "failed": {"a barrier's change between two metals on one substrate": "an error of 0.44 eV, against a bar of 0.40 and 0.38 for predicting no change", "work of separation": "an error in a change of 1.04 J/m², against a bar of 0.45 and 0.54 for predicting no change"}}, "known_limit": "Against measurements of liquid metals on crystals with a gap, this method's works of separation did worse than predicting no change. They are those of ideal, clean faces, and can be many times the measured ones, above all on diamond, SiC and nitrides.", "warnings": ["Nothing tests how far the two crystals would react in time, or whether this interface could be grown. Other faces, endings or oxygen contents can give very different values."], "caution": "Some of these results are doubtful; see the notes after them.", "substrate": {"formula": "Pb2O3", "space_group": "P2_1/c", "lattice_lengths_A": [7.562, 5.659, 7.824], "face": "(10-1)", "cells_in_the_ending": 1, "outer_planes_before_relaxing": "O, O₂ at 0.5 Å, Pb₂ at 1.1 Å, Pb₂ at 1.5 Å", "on_the_relaxed_bare_face": "each element's outermost atom lies at a depth of 0.0 Å for O and 0.9 Å for Pb", "hse06_gap_eV": 1.99, "r2scan_rvv10_gap_without_spin_orbit_coupling_eV": 1.41, "spin_orbit_coupling_included": true, "bare_ionisation_energy_eV": 6.59, "bare_electron_affinity_eV": 4.61}, "film": {"formula": "AuSn", "space_group": "P6_3/mmc", "lattice_lengths_A": [4.334, 4.334, 5.586], "face": "(10-10)", "cells_in_the_ending": 1, "outer_planes_before_relaxing": "Sn, Au₂ at 1.3 Å, Sn at 2.5 Å", "on_the_relaxed_bare_face": "each element's outermost atom lies at a depth of 0.0 Å for Sn and 1.2 Å for Au", "note": "The lattice lengths are the unstrained crystal's, and the bare levels the strained film's.", "bare_work_function_eV": 4.4}, "fit": "2 cells of AuSn(10-10) on 1 of Pb₂O₃(10-1), with [0001] along [010], in 48.0 Å² and 102 atoms; the film is strained by +1.3% and −2.1% in the plane and +0.9% along its normal", "values": {"electron_barrier_eV": 0.19, "hole_barrier_eV": 1.8, "work_of_separation_J_per_m2": 1.5, "shortest_distance_across_A": 2.03, "interface_dipole_eV": -0.39}, "standard_errors": {"electron_barrier_eV": 0.2, "hole_barrier_eV": 0.2, "interface_dipole_eV": 0.2}, "definitions": {"electron_barrier_eV": "The substrate's conduction edge less the Fermi level.", "hole_barrier_eV": "The Fermi level less the substrate's valence edge.", "work_of_separation_J_per_m2": "The energy to part the interface into two relaxed slabs, with the film still strained.", "shortest_distance_across_A": "The shortest distance between an atom of the substrate and one of the film.", "interface_dipole_eV": "How far joining raises the film's levels against the substrate's, from where a common vacuum level puts them.", "standard_errors": "Rough allowances for tied endings, a field in a slab, charge in r²SCAN's bands or a semimetal's gap on the k-mesh. They aren't statistical, and leave out the method's own error."}, "search": ["the learned potential PET-MAD, with D3's dispersion, relaxed 32 placings, and has a work of separation of 1.68 J/m² for this one", "Pb₂O₃ ends, before relaxing and in one cell of its face, in O, O₂ at 0.5 Å, Pb₂ at 1.1 Å, Pb₂ at 1.5 Å", "AuSn ends, before relaxing and in one cell of its face, in Sn, Au₂ at 1.3 Å, Sn at 2.5 Å"], "other_endings": [], "bonding": "shortest distance across 2.03 Å (Sn–O, the film's atom first); contacts within 1.17 times their covalent radii and 0.7 Å of both atoms' shortest: Sn–O 6.2 per nm² at 2.03–2.08 Å", "structure": {"cell_A": [[5.659, 0.0, 0.0], [0.0, 8.49, 0.0], [0.0, 0.0, 50.4]], "symbols": "O O O Pb Pb Pb Pb O O O O O O Pb Pb Pb Pb O O O O O O Pb Pb Pb Pb O O O O O O Pb Pb Pb Pb O O O O O O Pb Pb Pb Pb O O O O O O Pb Pb Pb Pb O O O O O O Pb Pb Pb Pb O O O Sn Au Au Sn Sn Au Au Sn Sn Au Au Sn Sn Au Au Sn Sn Au Au Sn Sn Au Au Sn Sn Au Au Sn Sn Au Au Sn", "substrate_atoms": 70, "positions_from_the_learned_potential_A": [[2.23, 5.74, 6.98], [4.98, 4.03, 7.21], [2.04, 2.29, 7.53], [4.13, 1.86, 7.93], [4.07, 5.79, 8.0], [1.28, 4.14, 8.1], [1.31, 7.99, 8.08], [3.53, 7.78, 8.6], [0.3, 6.04, 8.99], [3.04, 4.65, 9.5], [0.34, 3.17, 9.89], [3.41, 1.76, 10.25], [0.76, 0.1, 10.37], [4.25, 8.08, 10.95], [4.23, 3.64, 11.06], [1.45, 1.86, 11.32], [1.47, 5.86, 11.4], [4.93, 5.43, 11.91], [2.31, 3.71, 12.09], [5.28, 2.35, 12.51], [2.45, 0.83, 13.06], [5.14, 7.97, 13.48], [2.11, 6.28, 13.73], [4.3, 5.81, 14.18], [4.27, 1.36, 14.21], [1.39, 8.08, 14.57], [1.36, 3.63, 14.6], [3.55, 3.16, 15.05], [0.52, 1.46, 15.3], [3.21, 0.11, 15.72], [0.38, 7.08, 16.27], [3.35, 5.73, 16.69], [0.72, 4.04, 16.93], [4.19, 3.57, 17.39], [4.22, 7.61, 17.42], [1.44, 5.84, 17.78], [1.47, 1.39, 17.8], [4.94, 0.91, 18.26], [2.31, 7.71, 18.51], [5.28, 6.36, 18.93], [2.45, 4.84, 19.48], [5.14, 3.49, 19.89], [2.11, 1.8, 20.14], [4.3, 1.32, 20.6], [4.27, 5.36, 20.62], [1.39, 3.6, 20.98], [1.36, 7.64, 21.01], [3.55, 7.16, 21.47], [0.52, 5.47, 21.71], [3.21, 4.12, 22.13], [0.38, 2.6, 22.68], [3.35, 1.25, 23.1], [0.75, 8.02, 23.37], [4.19, 7.57, 23.74], [4.23, 3.15, 23.8], [1.45, 1.33, 24.21], [1.48, 5.5, 24.12], [4.93, 4.98, 24.66], [2.33, 3.21, 24.95], [5.32, 2.02, 25.38], [2.28, 0.53, 26.16], [5.18, 7.61, 26.09], [2.16, 5.75, 26.48], [4.35, 5.57, 26.85], [4.28, 0.87, 26.93], [1.39, 7.52, 27.68], [1.41, 3.38, 27.1], [3.41, 2.7, 27.91], [0.03, 1.52, 28.51], [3.68, 7.69, 28.38], [1.71, 0.71, 43.42], [0.29, 2.83, 42.23], [3.14, 2.83, 42.23], [4.54, 4.95, 41.07], [1.71, 2.82, 39.76], [0.3, 0.69, 38.55], [3.13, 0.7, 38.54], [4.54, 2.82, 37.26], [1.71, 0.7, 36.05], [0.29, 2.85, 34.81], [3.11, 2.85, 34.76], [4.55, 4.93, 33.45], [1.61, 2.92, 32.3], [0.31, 0.68, 31.26], [3.1, 0.83, 31.3], [4.45, 2.69, 29.67], [1.71, 4.96, 43.42], [0.29, 7.08, 42.23], [3.14, 7.08, 42.23], [4.54, 0.71, 41.07], [1.71, 7.06, 39.76], [0.3, 4.94, 38.55], [3.13, 4.94, 38.54], [4.54, 7.06, 37.26], [1.71, 4.94, 36.05], [0.3, 7.03, 34.78], [3.13, 7.02, 34.77], [4.55, 0.7, 33.69], [1.71, 6.99, 32.27], [0.25, 4.85, 30.74], [3.05, 4.93, 30.99], [4.46, 7.16, 30.14]], "relaxed_positions_A": [[2.23, 5.74, 6.98], [4.98, 4.03, 7.21], [2.04, 2.29, 7.53], [4.13, 1.86, 7.93], [4.07, 5.79, 8.0], [1.28, 4.14, 8.1], [1.31, 7.99, 8.08], [3.53, 7.78, 8.6], [0.3, 6.04, 8.99], [3.04, 4.65, 9.5], [0.34, 3.17, 9.89], [3.41, 1.76, 10.25], [0.76, 0.1, 10.37], [4.25, 8.08, 10.95], [4.23, 3.64, 11.06], [1.45, 1.86, 11.32], [1.47, 5.86, 11.4], [4.93, 5.43, 11.91], [2.31, 3.71, 12.09], [5.28, 2.35, 12.51], [2.45, 0.83, 13.06], [5.14, 7.97, 13.48], [2.11, 6.28, 13.73], [4.3, 5.81, 14.18], [4.27, 1.36, 14.21], [1.39, 8.08, 14.57], [1.36, 3.63, 14.6], [3.55, 3.16, 15.05], [0.52, 1.46, 15.3], [3.21, 0.11, 15.72], [0.38, 7.08, 16.27], [3.35, 5.73, 16.69], [0.72, 4.04, 16.93], [4.19, 3.57, 17.39], [4.22, 7.61, 17.42], [1.44, 5.84, 17.78], [1.47, 1.39, 17.8], [4.94, 0.91, 18.26], [2.31, 7.71, 18.51], [5.28, 6.36, 18.93], [2.45, 4.84, 19.48], [5.14, 3.49, 19.89], [2.11, 1.8, 20.14], [4.3, 1.32, 20.6], [4.27, 5.36, 20.62], [1.39, 3.6, 20.98], [1.36, 7.64, 21.01], [3.55, 7.16, 21.47], [0.52, 5.47, 21.71], [3.21, 4.12, 22.13], [0.38, 2.6, 22.68], [3.35, 1.25, 23.1], [0.72, 8.04, 23.32], [4.2, 7.56, 23.76], [4.23, 3.15, 23.81], [1.44, 1.33, 24.22], [1.49, 5.49, 24.18], [4.95, 4.99, 24.65], [2.32, 3.22, 24.95], [5.32, 2.0, 25.37], [2.31, 0.48, 26.1], [5.2, 7.59, 26.04], [2.18, 5.74, 26.48], [4.36, 5.59, 26.87], [4.28, 0.85, 26.92], [1.41, 7.52, 27.68], [1.41, 3.38, 27.16], [3.38, 2.64, 27.92], [0.06, 1.5, 28.42], [3.7, 7.66, 28.33], [1.7, 0.71, 43.43], [0.28, 2.83, 42.24], [3.13, 2.83, 42.24], [4.54, 4.95, 41.08], [1.7, 2.82, 39.77], [0.29, 0.69, 38.56], [3.12, 0.69, 38.56], [4.53, 2.81, 37.27], [1.7, 0.69, 36.06], [0.29, 2.84, 34.82], [3.09, 2.85, 34.77], [4.58, 4.91, 33.46], [1.6, 2.9, 32.28], [0.28, 0.67, 31.28], [3.08, 0.82, 31.24], [4.5, 2.65, 29.65], [1.7, 4.95, 43.43], [0.28, 7.07, 42.24], [3.13, 7.07, 42.24], [4.54, 0.7, 41.08], [1.7, 7.06, 39.77], [0.29, 4.94, 38.56], [3.12, 4.94, 38.56], [4.53, 7.06, 37.27], [1.7, 4.94, 36.06], [0.3, 7.04, 34.78], [3.11, 7.01, 34.76], [4.51, 0.71, 33.71], [1.68, 6.99, 32.25], [0.26, 4.82, 30.67], [3.06, 4.92, 31.05], [4.43, 7.14, 30.15]], "largest_force_eV_per_A": 0.023}, "notes_on_the_results": {"warnings": ["The Fermi level has reached r²SCAN's own conduction band, whose carriers hold it back, so the barriers are less sure. The edges are read just behind the relaxed atoms."]}, "run_times": ["structure search with the learned potential PET-MAD and D3 (102 atoms): 294 s on 16 vCPUs (AMD EPYC).", "r²SCAN+rVV10 potentials and edges of a bulk crystal in our DFT code (20 atoms): 25 s on 16 vCPUs (Intel Xeon).", "HSE06 band edges of a bulk crystal in our DFT code (20 atoms): 13 s on 60 vCPUs (AMD EPYC).", "r²SCAN+rVV10 relaxation of a slab in our DFT code, 3 runs (32 to 102 atoms): 26 to 426 s each on 16 vCPUs (Intel Xeon).", "r²SCAN+rVV10 single point of a slab in our DFT code, 3 runs (32 to 102 atoms): 82 to 271 s each on 16 vCPUs (AMD EPYC, Intel Xeon)."]}